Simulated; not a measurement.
{"formula": "Mg2WB6", "space_group": "P6/mmm", "property": "plasma frequency and Fermi velocity", "method": {"name": "r²SCAN", "program": "The DFT code and BoltzTraP2 26.3.1", "known_error": "In our tests on 28 metals, its plasma frequencies missed the measured ones by 13% in the median and were mostly too high, most of all in the magnets Fe and FeSn, at 1.7 and 2.6 times the measured."}, "notes": ["BoltzTraP2 interpolated the bands from 3360 irreducible k-points. The sums over the Fermi surface are at 300 K, without spin–orbit coupling. The plasma frequency is Drude's, unscreened. All electrons are taken to have one mean free path λ, which isn't calculated. Correlations that make electrons heavier are left out."], "values": {"plasma_frequency_eV": 4.58, "rms_fermi_velocity_1e5_m_per_s": 6.63, "resistivity_times_mean_free_path_1e-16_ohm_m2": 16.3, "lowest_plasma_frequency_eV": 2.9, "highest_plasma_frequency_eV": 6.78, "resistivity_times_mean_free_path_along_best_axis_1e-16_ohm_m2": 7.56, "resistivity_times_mean_free_path_along_worst_axis_1e-16_ohm_m2": 38.9}, "structure": {"cell": {"a": 5.294, "c": 3.316}, "sites": [["Mg", "2c", "1/3", "2/3", 0], ["W", "1a", 0, 0, 0], ["B", "6k", 0.3291, 0, 0.5]], "relaxed_in": "r²SCAN", "starting_structure": "a guess, made by putting other elements into another crystal's structure, and relaxing or resizing it with learned potentials"}, "ground_state": {"method": "r²SCAN", "program": "dft", "energy_above_hull_meV_per_atom": 0, "magnetic_order": "none"}, "notes_on_the_results": {"notes": ["The plasma frequency is 2.90 eV in the ab plane and 6.78 along c, with a root mean square of 4.58. On their own k-mesh, these sums have 0.16 states per eV and atom at the Fermi level.", "The resistivity times λ is 38.9 × 10⁻¹⁶ Ω m² in the ab plane and 7.56 along c, with a harmonic mean of 16.3."]}, "run_times": {"this_property": ["r²SCAN single point with band energies, 2 runs (9 atoms, 768 k-points): 8 s (bands at 96 k-points) and 10 s (bands at 220 k-points) on 4 vCPUs (AMD EPYC).", "r²SCAN single point with band energies, 8 runs (9 atoms, 768 k-points): from 6 s (bands at 540 k-points) to 13 s (bands at 1,680 k-points) on 16 vCPUs (AMD EPYC), summing to 66 s.", "BoltzTraP2, band interpolation and Boltzmann transport, 4 runs (9 atoms, 3 bands): from 6 s (96 irreducible k-points) to 16 s (1,280 irreducible k-points) on 4 vCPUs (Intel Xeon), summing to 37 s.", "BoltzTraP2, band interpolation and Boltzmann transport (9 atoms, 3 bands, 3,360 irreducible k-points): 85 s on 32 vCPUs (AMD EPYC).", "Together these used 67 vCPU-minutes."]}}